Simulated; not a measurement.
{"reaction": "MoH3Cl2 + AlH3 → MoH4Cl + AlH2Cl", "what": "Exchange of ligands in the gas: Cl on Mo changes places with H on the Al of AlH3.", "about": "One reaction of two uncharged molecules in the gas. The first is a precursor for atomic layer or chemical vapour deposition, a fragment of one or the product of its earlier exchanges, and the other a co-reactant, etchant, by-product or radical that it may meet. Such reactions run where doses overlap, and are only analogues of those on a surface. The reaction was listed by rule, so the same pair may react faster in another way, and its molecules may never have been made. Each is taken as a monomer, though some, such as BH3 and many of Al's, dimerise. Formulas show which atoms are joined, and no multiple bonds.", "method": {"program": "PySCF 2.15.1, in Gaussian basis sets with density fitting. Elements beyond Kr have scalar-relativistic core potentials, and lighter ones no relativity.", "search": "The learned potential OrbMol-v2 searched each molecule's shapes, conformers and spins. It sought the path from random guesses with the bonds half made, and by drawing the free molecules together, and followed each saddle down on both sides. Isomers of one complex are taken to interconvert freely.", "structures": "The lowest few forms of each molecule and the lowest path's saddles were relaxed in ωB97X-D3(BJ), in def2-TZVP with def2-SVP on C and H. So were that path's intermediates, and the reactants' complex and the deepest one where the potential binds them by over 34 kJ/mol, in one whole spin. That functional also gave the harmonic vibrations (by finite differences), the dipoles, the Mayer bond orders and the Hirshfeld charges, whose free atoms are spherical, spin-restricted Hartree–Fock ones. A structure that is marked as repeated is ωB97X-V's instead, as are its vibrations.", "energies": "Single points on those structures in def2-TZVPD, with no counterpoise correction. ωB97M-V is the main method, and each molecule has the spin that is lowest in it. Open shells are unrestricted, and so is a singlet saddle, pair's complex or molecule with a partly filled d shell, where ωB97X-D3(BJ) finds that lower. Those states were tested for stability only in that functional, from which the others start. The d⁰ molecules of Cr, Ru and Os were tested too, unless a doubt says otherwise, but are taken as open shells only where all four functionals prefer that by 8 kJ/mol or more, since exact exchange favours it. Other singlet molecules are restricted and untested. r²SCAN has no exact exchange, and usually puts barriers too low. Spin–orbit coupling is left out, but for the levels of free O, OH and halogen atoms, which are from separate first-order PBE0 runs in our DFT code.", "CCSD(T)": "On restricted Hartree–Fock orbitals with a frozen core, in def2-TZVPP, plus MP2's change on going to def2-QZVPP. It isn't extrapolated to a complete basis. Transition metals' outer s and p shells, and the d shells of Ga to Br and In to I, are correlated in these valence bases with no counterpoise correction, which overbinds their saddles and complexes (by up to 26 kJ/mol, or 39%, in a few tests in MP2).", "thermal_terms": "Ideal gases at 1 bar, of rigid rotors with unscaled harmonic vibrations, each in one conformer. The entropy of modes under about 100 cm⁻¹ is damped by Grimme's formula. All the methods share these terms.", "rates": "Transition-state theory from the free reactants over each saddle, with Eckart's tunnelling. That is in series with their meeting, as hard spheres 5 Å across, and with the products' parting, by detailed balance with such a meeting (or for a single product, with its falling apart at kT/h). They're forward rates, in the limit of high pressure, with any complex in a steady state. An error of 10 kJ/mol changes one eightfold at 300 °C. The shared entropies' error can be tenfold too, and isn't in the spread."}, "known_errors": ["Against measurements on small molecules, ωB97M-V missed three of our five marks. Its reaction enthalpies are off by 7 kJ/mol on average (8%) in 27 cases with no transition metal, which passed, and by 20 (24%) in 14 with one, which missed. Its 16 rates of abstraction are off threefold on average, which passed. Its 12 other rates are off twentyfold, and their changes between like cases by 106%, which missed. The worst are its only two of transition metals: Ti(NMe2)4 with NH3 is ten million times too slow, for no known reason, and Fe(CO)4 with H2, which changes spin, 20,000 times too fast. Its 20 activation energies are off by 7 kJ/mol (42%), which missed. In that order CCSD(T), which lacks that Ti case, is off by 6%, 16%, elevenfold, eightfold and 21%. Four more cases have no calculated rate. Nearly all the rates are of silanes and germanes, and none is of Mo, W, Ru, Rh or Ir, nor of an exchange between centres, a silylation, an addition to an oxo or a transfer of O.", "In 47 random cases with a rate, most of them small, a separate search from other random starts gave one over ten times higher in 1 (2%), by 300,000 times, and over ten times lower in 2.", "DFT refines only the potential's lowest saddle for a stage, unless that fails. "], "molecules": {"MoH3Cl2": {"spin": "doublet", "reacting_bonds": ["Mo–Cl 2.22 Å, order 1.10"], "charges_e": ["Mo +0.53"], "dipole_D": 0.46, "symmetry_number": 2}, "AlH3": {"spin": "singlet", "reacting_bonds": ["Al–H 1.59 Å, order 0.95"], "charges_e": ["Al +0.49"], "dipole_D": 0.0, "symmetry_number": 6}, "MoH4Cl": {"spin": "doublet", "reacting_bonds": ["Mo–H 1.64 Å, order 0.92"], "charges_e": ["Mo +0.52"], "dipole_D": 0.76, "symmetry_number": 1}, "AlH2Cl": {"spin": "singlet", "reacting_bonds": ["Al–Cl 2.10 Å, order 1.18"], "charges_e": ["Al +0.52"], "dipole_D": 1.3, "symmetry_number": 2}}, "reaction_enthalpy_at_298_K_kJ_mol": {"ωB97M-V": -11.7, "PW6B95-D3(BJ)": -5.5, "PBE0-D3(BJ)": -7.7, "r²SCAN-D4": -7.9, "CCSD(T)": -5.9, "range": "6.2 kJ/mol, of values near zero", "signs": "agree"}, "of_which_zero_point_kJ_mol": 2.8, "reaction_entropy_at_298_K_J_mol_K": 14.0, "ωB97M-V_reaction_free_energy_at_1_bar_kJ_mol": {"100 °C": -17.1, "200 °C": -18.8, "300 °C": -20.6, "400 °C": -22.3}, "paths": [{"whole_spin": "doublet", "tries": 64, "path": "The lowest found. A lower one may exist.", "stages": [{"repeated": "So it was repeated in ωB97X-V, which gave any structure and vibrations here.", "no_saddle_in_DFT": "On the potential the free reactants can fall together into the products' complex with no barrier. ωB97X-V single points at 21 places on that approach, from -15 to -203 kJ/mol over those molecules in their lowest spins (with the zero of the first run), rise by 5 kJ/mol, so there may be a barrier of up to about that, but a search from their top found no saddle of this reaction."}], "lowest_complexes_found": [{"what": "the products' complex", "enthalpy_over_the_free_reactants_at_298_K_kJ_mol": {"ωB97M-V": -187.4, "PW6B95-D3(BJ)": -191.4, "PBE0-D3(BJ)": -198.3, "r²SCAN-D4": -194.8, "range": "10.9 kJ/mol, 6% of their mean size", "signs": "agree"}, "entropy_at_298_K_J_mol_K": -143.0, "parting": ["Mo–Cl 4.14 Å, order 0.03", "Al–H 2.14 Å, order 0.13"], "forming": ["Mo–H 1.66 Å, order 0.79", "Al–Cl 2.11 Å, order 1.16"], "other_bonds_between_the_two": ["Mo–Al 2.64 Å, order 0.58", "Mo–H 1.79 Å, order 0.50", "H–Al 1.78 Å, order 0.36"], "charge_on_the_first_reactants_atoms_e": -0.13, "spin_on_them": 0.97}]}], "rates": {"no_saddle": "The methods enter only by the reaction's free energy, so their agreement says nothing of the rate's error.", "°C": [100, 200, 300, 400], "log10_rate_constant_cm3_per_molecule_and_s": {"ωB97M-V": [-9.4, -9.3, -9.3, -9.2], "PW6B95-D3(BJ)": [-9.4, -9.3, -9.3, -9.3], "PBE0-D3(BJ)": [-9.4, -9.3, -9.3, -9.3], "r²SCAN-D4": [-9.4, -9.3, -9.3, -9.3], "CCSD(T)": [-9.4, -9.3, -9.3, -9.3], "range": [0.0, 0.0, 0.0, 0.1]}, "ωB97M-V_log10_chance_per_collision": [0.0, 0.0, 0.0, 0.0], "ωB97M-V_limited_at_300_°C_by": "the reactants' meeting, so this is only a ceiling, and the need to line up can make the real rate far lower"}, "doubts": ["Some of these results are doubtful; see the notes after them."], "notes_on_the_results": {"doubts": ["In DFT a doublet complex of the two, or a descent from their saddle, relaxed to a form with a new H–H bond, which isn't listed. So the pair may lose H2 instead of giving these products.", "A stage of the doublet path has no saddle in DFT, and its rate takes that stage to be no bottleneck.", "At 100 °C and 1 bar a complex's free energy in ωB97M-V is 116 kJ/mol under both the free reactants' and the products'. So once collisions have cooled it the pair can be held there, and the products may come far more slowly than this rate, which counts only free reactants."]}, "run_times": ["search over shapes, conformers and spins, with the learned potential OrbMol-v2, 4 runs (4 to 6 atoms): 10 to 36 s each on 4 vCPUs (AMD EPYC, Intel Xeon).", "ωB97X-D3(BJ) relaxations and vibrations, and single points in four functionals, in PySCF, 4 runs (6 atoms): 419 to 592 s each on 16 vCPUs (AMD EPYC, Intel Xeon).", "search for forms with the ligands in other places, with the learned potential OrbMol-v2, 2 runs (6 atoms): 21 to 27 s each on 4 vCPUs (AMD EPYC).", "ωB97X-D3(BJ) relaxations and vibrations, and single points in four functionals, in PySCF, 2 runs (4 atoms): 15 to 25 s each on 4 vCPUs (AMD EPYC).", "search for a reaction's path, with the learned potential OrbMol-v2 (10 atoms): 157 s on 16 vCPUs (AMD EPYC).", "ωB97X-D3(BJ) single points along a path, and a saddle search from its top, in PySCF (10 atoms): 2,375 s on 8 vCPUs (Intel Xeon).", "ωB97X-V single points along a path, and a saddle search from its top, in PySCF (10 atoms): 9,430 s on 16 vCPUs (AMD EPYC).", "ωB97X-D3(BJ) relaxation of a complex, its vibrations, and single points in four functionals, in PySCF (10 atoms): 583 s on 8 vCPUs (Intel Xeon).", "ωB97X-D3(BJ) relaxation of a complex, in PySCF (10 atoms): 289 s on 8 vCPUs (Intel Xeon).", "CCSD(T) in a triple-zeta basis, and MP2 in that and a quadruple-zeta one, in PySCF, 2 runs (6 atoms): 306 to 633 s each on 8 vCPUs (AMD EPYC).", "CCSD(T) in a triple-zeta basis, and MP2 in that and a quadruple-zeta one, in PySCF, 2 runs (4 atoms): 7 to 17 s each on 4 vCPUs (AMD EPYC)."]}